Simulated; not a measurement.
{"film": "amorphous In–Ga oxide (In:Ga = 1:5)", "defect": "one F in place of an O", "series": "F atoms in place of O in amorphous In–Ga oxide (In:Ga = 1:5), from site to site", "method": "Plane-wave PAW DFT in our DFT code, at the one k-point (¼, ¼, ¼) and at the film's own fixed lattice. r²SCAN found the structures, with the middle of a smooth cutoff at 330 eV in the searches and then at 540 eV. HSE06, DD-PBE0 and HISS are single points at those structures, at 510 eV. DD-PBE0 has 1/ε∞ = 0.298 of exact exchange, by the film's calculated ε∞, and HISS is a double range-separated hybrid. An even number of electrons was relaxed without spin, and then tested for a lower magnetic state in r²SCAN, but not in the hybrids. \"HSE06, relaxed\" is no single point, but has each structure converged again in HSE06. At each charge DFT relaxed starting structures about the site. Where a first round of those gave a form of the wanted sort, with an even number of electrons, a learned potential proposed more. The lowest form of that sort was taken, which needn't be the lowest in the cell. Where hops were searched, it then settled, step by step, into any lower minimum that it reaches with its charge kept, either over less than 0.2 eV or, if that minimum is no hop away, by a way no higher than its lowest hop. The film wasn't annealed about it. At +1 it's the ion F⁻ at the chosen O's site, or within 2.5 Å of it. At −1, r²SCAN searched for a form that traps two further electrons on metals, of which one lies within 4.2 Å of that site or of the ion. Where there is none, or the level (+1/−1) lies over the conduction edge, it's a shallow donor as far as this search shows, and any such trap is at most metastable. Its starts had the ion at or beside its site, so that form and level are for an ion that has had no time to diffuse away. Parting into a neutral vacancy and a distant ion is often lower, and is estimated apart, where both were calculated. That adds the vacancy's formation energy to that of the added ion that is its cell's lowest in r²SCAN, with no interaction or barrier. Charge 0 wasn't searched, since all three traps of one electron that we tested gave it to the band in a larger cell. A hop moves the defect by over 1.5 Å, or changes which anions are bonded to each other. It keeps its charge all the way, and in r²SCAN has a barrier back of at least 0.15 eV. Ways on which the charge leaves for a band weren't aimed at, and don't count. A move of under 2.5 Å counts only if the ion both loses a metal and gains one. Changing places with an O was hardly searched. A hop may only cross the void that it's in, and leaving that can take several times as much, so the lowest doesn't show how mobile it is. Its hops were aimed at places between the film's atoms. Most leave its own site vacant, though an O may move in. Those by way of a second vacancy, which may be far lower, weren't searched. A hop's barrier is r²SCAN's highest saddle over the start, with no zero-point energy or correction for images. Where it has several, those within 0.1 eV of that one were tested too, and some lower ones, as where its prefactor is large. Its rate adds the waiting time over any of them that lengthens the wait by a quarter or more in some method. An untested one may still be the slowest. A rate is along that one way, and counts no time in any minimum but the start. A hop's end may fall further. A single hop may be undone, so these aren't the activation energies of diffusion. Climbing-image nudged elastic bands (NEBs) ran towards the likeliest neighbouring minima. A saddle was sought at each hump, and any that converged was relaxed down both sides, until saddles, or NEBs with no hump, joined the two ends, or a few rounds had run. The lowest hops found are given, with each sort of end in turn. Rates are from harmonic transition-state theory with quantum modes and no thermal expansion, times Skodje and Truhlar's tunnelling factor for a parabolic barrier. A prefactor is one saddle's rate divided by exp(−barrier/kT), so it includes the zero-point energy, which the barrier leaves out. Every method's rate has r²SCAN's prefactor, in which any other mode within 15 cm⁻¹ of zero counts as 15. The modes are the whole cell's, at the lower cutoff. Structures and charges are r²SCAN's. A way that was still unjoined after a few rounds of NEBs was dropped, unless those put it under every joined hop, in which case more were run. In, Ga and Zn count as bonded to O, F or N within 2.65, 2.35 and 2.5 Å, and to Cl within 0.35 more. Two anions are bonded within 2.1 Å, or 2.3 with Cl. A metal's count of O leaves out an added O₂. Its bond to O is broken or made if it passes that length by 0.15 Å on both sides.", "film's_making": "The film is modelled by 8 cubic, periodic and stoichiometric cells of 180 atoms, with no surface and no hydrogen of their own. A learned potential cooled each from a melt, at 10 K/ps from 1,900 to 700 K, at no pressure. r²SCAN relaxed the cells to zero pressure, though a cube keeps a shear stress of about 1 GPa, and aged them: it put a vacancy (neutral, and +2) or a proton at each O, or a hydride beside each metal atom, relaxed, undid that and relaxed again, and kept any form that was over 0.04 eV lower with no O–O or metal–metal bond. A wider search can still find lower ones. A sputtered or ALD film isn't made so, and its structure may differ.", "known_errors": "At 14 sites of seven such defects in two compositions, r²SCAN's search was repeated with about twice the starts and paths. Two, of F and Cl in an O's place, found lower starts and hadn't ended. Of the others' 14 lowest barriers, eight stayed within 0.05 eV, and six fell, by 3 to 23%, so a lower hop is often missed. Converged again in cells four times as large, in r²SCAN at the lower cutoff, 13 barriers moved by 0.06 eV (root mean square; 4% of their mean), and one of them by about 20%. Another, which moves 26 atoms, didn't converge there. At the same structures, 94 r²SCAN barriers, none of them O₂'s, differed in VASP by 0.05 eV (root mean square; 4% of their mean), and the oxide ion's by 9%. Against the RPA at the same structures, 131 barriers of F, Cl, N₂ and the oxide ion differed by 8% in r²SCAN, 4% in HSE06, 5% in DD-PBE0 and 14% in HISS (root mean squares, over their mean of 1.3 eV). These defects' prefactors weren't tested, and nor was the harmonic approximation.", "lab_check": "We know of no measured barrier or rate that is surely this defect's, so these values are unchecked.", "cell": {"atoms": "In12 Ga60 O108", "side_Å": 12.96, "film's_density_g/cm³": 5.5}, "site": "cell 5, site 119 (InGa2), an O that was chosen at random, apart from its cell's others", "charges": [{"charge": "+1", "start": {"it_is": "a fluoride ion", "its_anions": [{"atom": "F", "its_metals_(and_how_many_O_each_has)": "Ga at 1.90 Å (3 O), Ga at 2.11 Å (4 O), In at 2.27 Å (5 O)", "Bader_charge_e": -0.78}]}, "search": "18 relaxations at neighbouring places, 12 NEBs and 8 saddles, some of which may be the same", "hops": [{"hop": "F moves to another place", "its_move_Å": 2.44, "its_metals": {"kept": "Ga", "lost": "InGa", "gained": "Ga"}, "from_its_site_at_the_start_and_the_end_Å": [0.2, 2.5], "an_O_ends_within_1_Å_of_where_it_was": true, "saddles_on_the_way": 2, "film's_change": {"furthest_move": "O by 3.02 Å", "move_over_0.5_Å": "2 O, 1 F and 1 Ga", "bonds_broken": "1 In–O and 2 Ga–O", "bonds_made": "1 In–O and 3 Ga–O"}, "saddle": {"its_unstable_mode_moves_most": "O", "its_anions": [{"atom": "F", "its_metals_(and_how_many_O_each_has)": "Ga at 1.93 Å (4 O), In at 2.16 Å (5 O)", "Bader_charge_e": -0.77}], "moving_O's_metals": "Ga at 1.77 Å (4 O), Ga at 1.81 Å (4 O)", "atoms_within_3.5_Å_of_the_moving_O_xyz": "O 0.00 0.00 0.00; Ga -0.96 1.10 -1.01; Ga 0.68 -1.48 0.80; F -0.58 -2.49 -0.25; O 1.17 -0.37 2.33; O 0.39 2.19 -1.68; O -2.22 1.82 0.22; In -2.23 -1.70 0.91; O -1.72 -0.05 2.46; Ga 2.12 1.18 1.91; Ga -1.67 1.76 2.03; O 2.19 -2.38 0.26; O 0.37 -0.65 -3.18; O -3.11 -0.79 -0.77; O -0.52 -2.44 2.23; In 1.85 1.17 -2.68; O 2.14 2.64 0.70", "imaginary_wavenumber_cm⁻¹": 108}, "end": {"it_is": "a fluoride ion", "its_anions": [{"atom": "F", "its_metals_(and_how_many_O_each_has)": "Ga at 1.97 Å (5 O), Ga at 1.99 Å (4 O)", "Bader_charge_e": -0.8}]}, "end_over_the_start_eV": {"r²SCAN": 1.31, "HSE06": 1.39, "DD-PBE0": 1.44, "HISS": 1.59, "HSE06, relaxed": 1.38}, "barrier_eV": {"r²SCAN": 1.93, "HSE06": 2.02, "DD-PBE0": 2.07, "HISS": 2.23, "HSE06, relaxed": 2.02}, "barrier's_range_across_methods": {"eV": 0.3, "percent_of_their_mean": 15}, "repeats": [{"method": "Exact exchange with RPA correlation in our DFT code, on r²SCAN's orbitals, with a screening cutoff of 200 eV and at the same k-point and structures. The program warns of so coarse a mesh, but in one InGaZnO₄ cell a 2×2×2 one moved a level and two barriers of vacancies or H by under 0.01 eV (about 1% of a barrier).", "barrier_eV": 2.04}], "zero-point_change_eV": -0.03, "rates": {"100 °C": {"prefactor_THz": 11.0, "log10_of_the_rate_per_second": {"r²SCAN": -13.1, "HSE06": -14.2, "DD-PBE0": -15.0, "HISS": -17.1, "HSE06, relaxed": -14.2}, "range_in_decades": 4.0}, "250 °C": {"prefactor_THz": 9.9, "log10_of_the_rate_per_second": {"r²SCAN": -5.6, "HSE06": -6.5, "DD-PBE0": -7.0, "HISS": -8.5, "HSE06, relaxed": -6.4}, "range_in_decades": 2.9}, "400 °C": {"prefactor_THz": 9.5, "log10_of_the_rate_per_second": {"r²SCAN": -1.5, "HSE06": -2.1, "DD-PBE0": -2.6, "HISS": -3.7, "HSE06, relaxed": -2.1}, "range_in_decades": 2.2}}}], "barriers_of_the_other_hops_that_were_found,_in_r²SCAN_at_the_lower_cutoff_eV": [2.36, 3.46], "notes": ["r²SCAN's search also met a minimum 1.17 eV under the start, with the defect 3.0 Å away and 2 of the atoms moved by over 0.5 Å."]}], "note_on_the_runs": "A run of rough relaxations has up to four, with the time of all and the steps of the longest.", "run_times": ["rough r²SCAN relaxations of a search, in our DFT code, 5 runs (180 atoms): 263 to 1,719 s each on 4 vCPUs (AMD EPYC, Intel Xeon).", "rough r²SCAN bands, with their saddles and descents, in our DFT code, 12 runs (180 atoms): 562 to 1,853 s each on 4 vCPUs (AMD EPYC, Intel Xeon).", "r²SCAN saddle search and single point, in our DFT code (180 atoms): 218 s on 8 vCPUs (AMD EPYC).", "single points in HSE06, DD-PBE0, HISS, with the search for lower states, in our DFT code, 2 runs (180 atoms): 39 to 40 s each on one H100.", "HSE06 saddle search and single point, in our DFT code (180 atoms): 33 s on one H100.", "r²SCAN relaxation and single point, in our DFT code (180 atoms): 242 s on 8 vCPUs (AMD EPYC).", "HSE06 relaxation and single point, in our DFT code (180 atoms): 26 s on one H100.", "the whole cell's rough r²SCAN force constants, by finite differences, in our DFT code, 2 runs (180 atoms): 228 to 243 s each on one H100.", "single point with r²SCAN, then the RPA, in our DFT code, 2 runs (180 atoms): 94 to 106 s each on one H100."]}